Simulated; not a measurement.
{"material": "Fm-3m BaS(100) on P-4m2 HgCdTe₂(001) [zincblende (100)]", "family": "junctions of semiconductors and insulators", "design": {"substrate": "HgCdTe2", "film": "BaS", "fit": 1}, "method": "One abrupt interface between two stoichiometric slabs in vacuum, at 0 K, with the film strained to the substrate. Indices are on the axes of each space group's standard setting. Each crystal was relaxed beforehand in r²SCAN+rVV10 in VASP. The learned potential PET-MAD ranked its faces and endings, and with D3 chose the arrangement, and but for magnetic metals and some other magnets set the film's thinning and inner displacements and each slab's far face, which DFT holds as they are. r²SCAN+rVV10 in our DFT code (PAW, 480 eV, dipole correction) relaxed up to 6 Å on each side of the interface, and the same atoms of each slab alone, for up to three pairs of endings. The values are those of the pair with the highest work of separation less the cost of its two cuts, which is the potential's less what the bare slabs gain in DFT. Band edges are those of the unstrained bulk crystals in HSE06, plus any spin–orbit shift from r²SCAN in VASP, lined up by the atoms' potentials in each slab's middle, and followed to the interface along any field there.", "check_against_measurements": {"summary": "The valence offsets were compared with published measurements on 103 pairs, whatever face was measured, and the conduction offsets on 40, many of them derived from measured gaps. They were 0.91 and 0.93 eV off (root mean square). Half of the valence offsets were within 0.38 eV, but 19 missed by over 1 eV, and the worst by 3.9 eV. Sorted afterwards, those with a face that is said to be made neutral by a partly filled plane, or with a warning of a field, did no better than predicting no change, and those with a gap of over 6 eV were about 1.2 eV off. The work and the dipole are unchecked. About a fifth of the library was added after this comparison: most of its magnets, ordered alloys and semimetals, every crystal of over 24 atoms, and those with Pr, Nd or a noble gas.", "properties": {"valence offset": {"bar": "missed, with a mean error in a change of 0.92 eV, against a bar of 0.35 and 1.76 for predicting no change", "least_change_taken_as_resolved": "0.95 eV"}, "conduction offset": {"bar": "missed, with a mean error in a change of 0.70 eV, against a bar of 0.35 and 1.42 for predicting no change", "least_change_taken_as_resolved": "0.95 eV"}}}, "warnings": ["Spin–orbit coupling may close or invert HgCdTe₂'s gap, which these edges don't allow for, so they may be out by a few tenths of an eV.", "Under this face, HgCdTe₂'s ordered cell has planes with unlike shares of Hg and Cd, where a random alloy's are alike. So its bare levels and the values belong to this ordering and ending, and needn't be the alloy's.", "HgCdTe₂ is a small ordered cell, which stands for a crystal whose mixed atoms are usually disordered. Its gap and band edges may differ from a random one's by a few tenths of an eV.", "Nothing tests how far the two crystals would react in time, or whether this interface could be grown. Other faces, endings or oxygen contents can give very different values."], "caution": "Some of these results are doubtful; see the notes after them.", "substrate": {"formula": "HgCdTe2", "space_group": "P-4m2", "lattice_lengths_A": [4.609, 4.609, 6.555], "face": "(001)", "cells_in_the_ending": 2, "outer_planes_before_relaxing": "Hg, Te₂ at 1.6 Å", "on_the_relaxed_bare_face": "each element's outermost atom lies at a depth of 0.0 Å for Hg, 0.1 Å for Te and 1.8 Å for Cd", "hse06_gap_eV": 0.43, "r2scan_rvv10_gap_without_spin_orbit_coupling_eV": 0.29, "spin_orbit_coupling_included": true, "bare_ionisation_energy_eV": 5.08, "bare_electron_affinity_eV": 4.65}, "film": {"formula": "BaS", "space_group": "Fm-3m", "lattice_lengths_A": [6.388, 6.388, 6.388], "face": "(100)", "cells_in_the_ending": 1, "outer_planes_before_relaxing": "BaS, BaS at 3.2 Å", "on_the_relaxed_bare_face": "each element's outermost atom lies at a depth of 0.0 Å for S and 0.0 Å for Ba", "note": "The lattice lengths are the unstrained crystal's, and the bare levels the strained film's.", "hse06_gap_eV": 3.07, "r2scan_rvv10_gap_without_spin_orbit_coupling_eV": 2.5, "spin_orbit_coupling_included": true, "bare_ionisation_energy_eV": 5.07, "bare_electron_affinity_eV": 2.01}, "fit": "2 cells of BaS(100) on 2 of HgCdTe₂(001), with [010] along [110], in 42.5 Å² and 56 atoms; the film is strained by +2.0% and +2.0% in the plane and −0.5% along its normal", "values": {"valence_offset_eV": -1.19, "conduction_offset_eV": 1.44, "work_of_separation_J_per_m2": 0.47, "shortest_distance_across_A": 2.71, "interface_dipole_eV": -1.2, "alignment": "straddling (type I), with the lower conduction edge in HgCdTe₂ and the higher valence edge in HgCdTe₂"}, "standard_errors": {}, "definitions": {"valence_offset_eV": "The film's valence edge less the substrate's.", "conduction_offset_eV": "The film's conduction edge less the substrate's.", "work_of_separation_J_per_m2": "The energy to part the interface into two relaxed slabs, with the film still strained.", "shortest_distance_across_A": "The shortest distance between an atom of the substrate and one of the film.", "interface_dipole_eV": "How far joining raises the film's levels against the substrate's, from where a common vacuum level puts them."}, "search": ["the learned potential PET-MAD, with D3's dispersion, relaxed 32 placings, and has a work of separation of 0.48 J/m² for this one", "HgCdTe₂(001) is made neutral by a partly filled outer plane, and ends, before relaxing and in 2 cells of its face, in Hg, Te₂ at 1.6 Å", "BaS ends, before relaxing and in one cell of its face, in BaS, BaS at 3.2 Å", "HgCdTe₂'s indices are on its ordered cell's axes, and its (001) is the (100) face of its parent zincblende"], "other_endings": [], "bonding": "shortest distance across 2.71 Å (S–Hg, the film's atom first); contacts within 1.17 times their covalent radii and 0.7 Å of both atoms' shortest: S–Hg 2.4 per nm² at 2.71 Å, Ba–Te 4.7 per nm² at 3.67 Å", "structure": {"cell_A": [[4.609, 4.609, 0.0], [-4.609, 4.609, 0.0], [0.0, 0.0, 56.0]], "symbols": "Hg Te Te Cd Cd Te Te Hg Hg Te Te Cd Cd Te Te Hg Hg Te Te Cd Cd Te Te Hg Hg Te Te Cd Cd Te Te Hg Ba S Ba S Ba S Ba S Ba S Ba S Ba S Ba S Ba S Ba S Ba S Ba S", "substrate_atoms": 32, "positions_from_the_learned_potential_A": [[0.0, 0.0, 6.85], [0.0, 6.58, 6.95], [-0.0, 2.63, 6.96], [-2.3, 6.91, 8.66], [2.3, 6.9, 8.66], [2.32, 4.6, 10.29], [-2.32, 4.6, 10.29], [0.0, 0.0, 11.94], [0.0, 4.61, 11.94], [-0.0, 6.91, 13.58], [0.0, 2.3, 13.58], [-2.3, 6.91, 15.21], [2.3, 6.91, 15.21], [2.3, 4.61, 16.85], [-2.3, 4.61, 16.85], [0.0, 0.0, 18.49], [0.0, 4.61, 18.49], [-0.0, 6.91, 20.14], [0.0, 2.3, 20.14], [-2.3, 6.91, 21.77], [2.3, 6.91, 21.77], [2.3, 4.61, 23.4], [-2.3, 4.61, 23.4], [0.0, 0.0, 25.05], [0.0, 4.61, 25.05], [-0.0, 6.9, 26.69], [-0.0, 2.31, 26.71], [-2.29, 6.82, 28.3], [2.29, 6.82, 28.31], [2.62, 4.55, 30.0], [-2.63, 4.55, 30.0], [-0.01, 4.37, 30.61], [-0.0, 8.35, 49.15], [2.3, 6.04, 49.15], [2.3, 6.05, 46.04], [-0.01, 8.35, 46.05], [-0.01, 8.35, 42.85], [2.3, 6.04, 42.85], [2.3, 6.04, 39.67], [-0.01, 8.35, 39.67], [-0.01, 8.34, 36.49], [2.31, 6.04, 36.49], [2.32, 6.07, 33.3], [-0.01, 8.29, 33.47], [-0.0, 3.74, 49.15], [-2.31, 6.04, 49.15], [-2.31, 6.05, 46.04], [-0.01, 3.74, 46.05], [-0.01, 3.74, 42.85], [-2.31, 6.04, 42.85], [-2.31, 6.04, 39.67], [-0.01, 3.74, 39.67], [-0.01, 3.75, 36.49], [-2.32, 6.04, 36.49], [-2.33, 6.07, 33.3], [-0.01, 3.77, 33.34]], "relaxed_positions_A": [[0.0, 0.0, 6.85], [0.0, 6.58, 6.95], [-0.0, 2.63, 6.96], [-2.3, 6.91, 8.66], [2.3, 6.9, 8.66], [2.32, 4.6, 10.29], [-2.32, 4.6, 10.29], [0.0, 0.0, 11.94], [0.0, 4.61, 11.94], [0.0, 6.91, 13.58], [0.0, 2.3, 13.58], [-2.3, 6.91, 15.21], [2.3, 6.91, 15.21], [2.3, 4.61, 16.85], [-2.3, 4.61, 16.85], [0.0, 0.0, 18.49], [0.0, 4.61, 18.49], [0.0, 6.91, 20.14], [0.0, 2.3, 20.14], [-2.3, 6.91, 21.77], [2.3, 6.91, 21.77], [2.3, 4.61, 23.4], [-2.3, 4.61, 23.4], [0.0, 0.0, 25.05], [0.0, 4.61, 25.05], [-0.0, 6.9, 26.67], [-0.0, 2.31, 26.69], [-2.29, 6.84, 28.3], [2.28, 6.84, 28.3], [2.6, 4.57, 29.97], [-2.61, 4.57, 29.97], [-0.0, 4.35, 30.7], [-0.0, 8.34, 49.15], [2.3, 6.04, 49.16], [2.3, 6.04, 46.05], [-0.01, 8.35, 46.05], [-0.01, 8.34, 42.86], [2.3, 6.04, 42.86], [2.3, 6.04, 39.68], [-0.01, 8.34, 39.68], [-0.01, 8.34, 36.5], [2.31, 6.04, 36.48], [2.32, 6.06, 33.32], [-0.01, 8.28, 33.47], [-0.0, 3.73, 49.15], [-2.31, 6.04, 49.16], [-2.31, 6.04, 46.05], [-0.01, 3.74, 46.05], [-0.01, 3.73, 42.86], [-2.31, 6.04, 42.86], [-2.31, 6.04, 39.68], [-0.01, 3.73, 39.68], [-0.01, 3.75, 36.52], [-2.32, 6.04, 36.48], [-2.33, 6.06, 33.32], [-0.01, 3.75, 33.34]], "largest_force_eV_per_A": 0.04}, "notes_on_the_results": {"known_limit": "Our DFT code often warns that a k-mesh, which is shifted off Γ, lacks the crystal's symmetry. For 107 bulk crystals with that warning, the HSE06 gaps were within 0.1 eV of VASP's. Its effect on the slabs is untested. ", "warnings": ["HgCdTe₂'s bare levels, and so the dipole, are those of its partly filled plane, and may be far from a real surface's. So may the line-up, where the crystals hardly bond.", "Alone, the slab of HgCdTe₂ has rearranged, moving an atom of Hg by 1.5 Å. Its bare levels are that slab's, and the work is measured against it."]}, "run_times": ["structure search with the learned potential PET-MAD and D3 (56 atoms): 127 s on 16 vCPUs (AMD EPYC).", "r²SCAN+rVV10 potentials and edges of a bulk crystal in our DFT code, 2 runs (2 to 4 atoms): 4 to 5 s each on 16 vCPUs (AMD EPYC).", "HSE06 band edges of a bulk crystal in our DFT code, 2 runs (2 to 4 atoms): 8 s each on 16 vCPUs (AMD EPYC).", "r²SCAN+rVV10 relaxation of a slab in our DFT code, 3 runs (24 to 56 atoms): 22 to 375 s each on 16 vCPUs (AMD EPYC, Intel Xeon).", "r²SCAN+rVV10 single point of a slab in our DFT code, 3 runs (24 to 56 atoms): 14 to 97 s each on 16 vCPUs (AMD EPYC)."]}